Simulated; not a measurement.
{"property": "local vibrational modes of a defect", "host": "monoclinic HfO₂", "formula": "HfO2", "defect": "Mg on a site of Hf paired with S on a site of O", "symbol": "Mg_Hf–S_O", "charge": "+4", "space_group_of_the_host": "P2_1/c", "series": ["Local modes of S on a site of O paired with another defect, in monoclinic HfO₂", "Local modes of Mg_Hf–S_O in monoclinic HfO₂, by charge", "Local modes of Mg_Hf–S_O(+4) across hosts"], "method": "Every value is calculated by DFT, and not measured, in the plane-wave PAW program VASP 6.6.1, and is in the meta-GGA r²SCAN unless it's under another method's name. The cell has 96 sites, on the lattice of r²SCAN in our DFT code, with one mean-value k-point, a cutoff of 500 eV and the PAW files Hf_sv_GW, Mg, O_GW_new and S_GW. Its charge has a uniform background, and its forces no correction for that. Each run began with a rough one in PBEsol, from neutral atoms, whose mismatch in charge can set off a BRMIX warning there. The form and spin that it starts from were the lowest at this charge in HSE06, in a search of many sites, shapes and spins in our DFT code, on an earlier build, in which this charge is stable for some Fermi levels. That leaves out states whose carrier spreads into the host's bands. Such a search misses a lower form in about 4% of cases. r²SCAN relaxed that start, and moved the light atom (S#1) by ±0.02 Å along three axes. The other force constants began as the perfect supercell's in r²SCAN, with guessed springs for new bonds. Those that a local mode needs were then calculated, by further moves along it, until at least 95% of it lay along calculated moves. That analysis is by our own code. To compare methods, the screened hybrid HSE06 and the GGAs PBEsol and RPBE were each set to relax the defect in that cell, and to move it there along the highest of those modes, up to three (only the highest of a degenerate set), allowing for a small change in their shape. All keep that one lattice. Each method's own would change its values. There is no dispersion term, spin–orbit coupling, temperature or zero-point expansion of the lattice.", "lab_check": "For modes of heavier atoms, r²SCAN passed a check against 45 measured lines in semiconductors, with none in an oxide. It found no mode for one. Its harmonic values of the rest were 2.0% off on average and 9% at worst, and its changes between defects in one host were 8% off, with the right sign in 269 of the 270 that were over 3%. HSE06 was about 2% off, and PBEsol and RPBE 3 to 4% too low. Over both H and heavier atoms, 45 isotope shifts were 4.6% off. Most of the measured lines were read in abstracts, reviews and tables, and no mode in a gap of the host's bands was among them.", "known_error": "In 95 defects in oxides, nitrides and other crystals with wide gaps, a cell of about twice this size changed local modes by 0.5% on average and 2.6% at most, but for one that relaxed otherwise. A 2×2×2 k-mesh changed those of about 120 defects by 0.2% on average and 3% at most. Harder PAW files at 950 eV changed 115 defects' modes by 0.5% on average and 7% at most. Moving every atom changed three defects' by at most 0.2%. A mode near a band's edge can count as local in one cell and not in another, and one can be missed if it's weakly localised, above all in a gap, or if it lies mostly on a displaced neighbour. Under 1,000 cm⁻¹ HSE06's values, which come from its forces, are now and then rough. ", "definitions": "A local mode here lies outside the perfect crystal's phonon bands (over 1% above their top, or in a gap and 2.5% clear of them), and has at least 30% of its kinetic energy on the light atoms and their neighbours. The defect's other atoms may have modes of their own, which are given apart, and only where they were calculated and lie over 2% above the bands. The point group is that of the atoms within about 3 Å of the defect, to 0.05 Å. Modes that it makes degenerate are given as one, at their mean, since the cell's shape and its k-points can split them, and can lower the point group too. Wavenumbers are harmonic unless they're called anharmonic, and are for each element's commonest isotope. Whether a mode shows in infrared absorption or Raman scattering isn't calculated. A light atom's force constants and own wavenumbers are with every other atom held, along its three principal axes, and aren't lines of a spectrum. Its quartiles are those of the wavenumbers among which its kinetic energy along that axis is shared once all atoms move. Inside the host's bands these are rough, since they rest mostly on the perfect crystal's force constants, and are no sharp lines. A small v is a vacancy.", "structure_in_r²SCAN": {"shape": "One Mg lies 0.74 Å from a 7-fold site of Hf, with 5 O at 1.94 to 2.07 Å and 1 S at 2.79 Å. One S lies between the sites, with 3 O at 1.52 to 1.60 Å, 1 Mg at 2.79 Å and 4 Hf at 2.80 to 3.17 Å. A 3-fold site of O is empty, 2.59 Å from the Mg and 2.57 Å from the S. Those two atoms are 2.79 Å apart. Of the host's other atoms, these have drawn apart: Hf–O from 2.04 to 3.24 Å.", "point_group": "C1", "atoms_Å": {"S#1": "0.000 0.000 0.000", "O#2": "-0.800 1.231 -0.390", "O#3": "-0.891 -0.681 1.028", "O#4": "1.042 0.697 0.997", "Mg#5": "-2.751 -0.409 0.208", "Hf#6": "0.999 2.597 -0.274", "Hf#7": "0.557 -0.793 2.728", "Hf#8": "0.972 -2.990 -0.274", "Hf#9": "1.312 -0.663 -2.805"}, "largest_force_left_eV/Å": 0.009}, "electrons_in_r²SCAN": {"net_spin_μB": 0, "least_gap_within_one_spin_at_the_k_point_eV": 4.23, "energies_of_other_net_spins_above_it_unrelaxed_eV": {"2 μB": 4.38}}, "top_of_the_host's_phonon_bands_in_r²SCAN": "820 cm⁻¹, from the force constants of a perfect cell of 144 sites. Those lack the long-range field of the longest longitudinal optical waves, which may lie higher, or in a gap. Without that field a gap among the optical bands can also close, and a mode in it then isn't listed.", "local_modes": [{"r²SCAN_wavenumber_cm⁻¹": 1020, "degeneracy": 1, "lies": "24% above the host's phonon bands", "shares_of_its_kinetic_energy": {"S#1": 0.37, "O#2": 0.34, "O#3": 0.26}, "moves_for_a_longest_of_1": {"S#1": "-0.03 -0.60 0.43", "O#2": "-0.53 0.78 -0.33", "O#3": "0.55 0.40 -0.56", "O#4": "0.04 0.04 -0.01"}, "changes_of_bonds_with_those_moves": {"S#1–O#2": 1.58, "S#1–O#3": -1.45, "S#1–Mg#5": -0.16, "S#1–Hf#6": 0.62, "S#1–Hf#7": -0.58, "S#1–Hf#8": -0.53, "S#1–Hf#9": 0.27}, "isotopes_in_r²SCAN": [{"change": "³⁴S in place of ³²S at S#1", "wavenumber_cm⁻¹": 1009, "shift_cm⁻¹": -11.0}], "by_method_cm⁻¹": {"r²SCAN": 1020, "HSE06": 1055, "PBEsol": 980, "RPBE": 982}, "methods'_range_as_%_of_their_mean": 7.4}, {"r²SCAN_wavenumber_cm⁻¹": 995, "degeneracy": 1, "lies": "21% above the host's phonon bands", "shares_of_its_kinetic_energy": {"O#3": 0.4, "O#2": 0.32, "S#1": 0.25}, "moves_for_a_longest_of_1": {"S#1": "0.49 -0.16 -0.24", "O#2": "-0.50 0.70 -0.28", "O#3": "-0.63 -0.43 0.64", "O#4": "0.08 0.05 0.10"}, "changes_of_bonds_with_those_moves": {"S#1–O#2": 1.23, "S#1–O#3": 1.37, "S#1–Mg#5": 0.49, "S#1–Hf#8": -0.33, "S#1–Hf#9": -0.46}, "isotopes_in_r²SCAN": [{"change": "³⁴S in place of ³²S at S#1", "wavenumber_cm⁻¹": 988, "shift_cm⁻¹": -7.4}], "by_method_cm⁻¹": {"r²SCAN": 995, "HSE06": 1034, "PBEsol": 956, "RPBE": 955}, "methods'_range_as_%_of_their_mean": 8.0}], "light_atoms_in_r²SCAN": [{"atom": "S#1", "neighbours_Å": {"O#2": 1.519, "O#3": 1.521, "O#4": 1.602, "Mg#5": 2.789, "Hf#6": 2.796, "Hf#7": 2.894, "Hf#8": 3.156, "Hf#9": 3.167}, "principal_axes": [{"axis": "-0.12 -0.84 0.53", "force_constant_eV/Å²": 53.7, "own_wavenumber_cm⁻¹": 676, "quartiles_cm⁻¹": [280, 410, 1020]}, {"axis": "0.81 -0.39 -0.44", "force_constant_eV/Å²": 44.2, "own_wavenumber_cm⁻¹": 613, "quartiles_cm⁻¹": [170, 520, 1000]}, {"axis": "0.57 0.37 0.73", "force_constant_eV/Å²": 35.3, "own_wavenumber_cm⁻¹": 548, "quartiles_cm⁻¹": [250, 390, 790]}]}], "bonds_by_method_Å": {"mean from S#1 to O#2 and O#3": {"r²SCAN": 1.52, "HSE06": 1.512, "PBEsol": 1.534, "RPBE": 1.538}}, "host_crystal": {"primitive_cell_Å": ["5.1136 0.0000 -0.0068", "0.0000 5.1816 0.0000", "-0.8647 0.0000 5.2237"], "supercell_matrices": {"96 sites": [[0, 0, -2], [2, 0, 1], [-1, -2, 0]]}}, "run_times": ["r²SCAN relaxation, force constants and local modes, in VASP, in the small cell (96 atoms): 6,414 s on 16 vCPUs (Intel Xeon).", "HSE06 relaxation and displacements, in VASP, in the small cell (96 atoms): 8,717 s on 32 vCPUs (AMD EPYC).", "PBEsol relaxation and displacements, in VASP, in the small cell (96 atoms): 1,574 s on 16 vCPUs (AMD EPYC).", "RPBE relaxation and displacements, in VASP, in the small cell (96 atoms): 1,802 s on 16 vCPUs (Intel Xeon).", "r²SCAN single point at another spin, in VASP, in the small cell (96 atoms): 264 s on 32 vCPUs (AMD EPYC)."]}